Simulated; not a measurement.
{"formula": "Sr4Rh2ZrO9", "space_group": "P321", "property": "elastic stiffness", "method": {"name": "r²SCAN, from the stresses under strains of about 1% with the atoms relaxed, at 0 K", "program": "dft", "known_error": "In our tests of r²SCAN on semiconductors and insulators without moments, the bulk modulus was typically 6% from the measured one (167 crystals), and the shear modulus 4%, mostly too high (57)."}, "notes": ["The constants are the independent ones, in Voigt's notation, with x along a and y in the plane of a and b.", "The first three moduli are a polycrystal's, as Hill's means of Reuss's and Voigt's bounds, and they give the sound speeds and the Debye temperature. The hydrostatic bulk modulus is a single crystal's, in the limit of zero pressure. The minimum conductivity is Cahill's estimate of what vibrations alone would carry in the same solid fully disordered, at high temperature, and isn't the crystal's.", "An elastically stable crystal can still have unstable vibrations.", "The remaining notes are on the crystal's structure and ground state.", "In our tests on compounds of Rh, Ir, Pd, Pt or Au with oxygen or a halogen, the gap in r²SCAN was typically 30 to 50% narrower than HSE06's, which may itself be too wide."], "structure": {"cell": {"a": 9.701, "c": 8.145}, "sites": [["Sr", "3e", 0.3693, 0, 0], ["Sr", "3f", 0.3209, 0, 0.5], ["Sr", "6g", 0.0367, 0.7003, 0.7469], ["Rh", "2c", 0, 0, 0.3333], ["Rh", "2d", "1/3", "2/3", 0.5703], ["Rh", "2d", "1/3", "2/3", 0.9037], ["Zr", "1a", 0, 0, 0], ["Zr", "2d", "1/3", "2/3", 0.24], ["O", "3f", 0.8431, 0, 0.5], ["O", "6g", 0.0032, 0.1656, 0.1736], ["O", "6g", 0.1611, 0.5155, 0.7369], ["O", "6g", 0.1782, 0.684, 0.0632], ["O", "6g", 0.1867, 0.6935, 0.4114]], "relaxed_in": "r²SCAN", "starting_structure": "a guess, made by putting other elements into another crystal's structure, and relaxing or resizing it with learned potentials"}, "values": {"bulk_modulus_GPa": 111, "shear_modulus_GPa": 52.3, "young_modulus_GPa": 136, "poisson_ratio": 0.3, "elastically_stable": true, "elastic_constants_GPa": {"C11": 174, "C12": 67.6, "C13": 70.7, "C33": 250, "C44": 43.3, "C14": 6.2}, "density_g_per_cm3": 5.94, "hydrostatic_bulk_modulus_GPa": 110, "bulk_modulus_bounds_GPa": [110, 113], "shear_modulus_bounds_GPa": [50.7, 54.0], "universal_anisotropy_index": 0.35, "bulk_over_shear_modulus": 2.13, "young_moduli_along_x_y_z_GPa": [138, 138, 209], "linear_compressibilities_along_x_y_z_per_TPa": [3.55, 3.55, 1.99], "longitudinal_sound_speed_km_per_s": 5.52, "transverse_sound_speed_km_per_s": 2.97, "mean_sound_speed_km_per_s": 3.31, "debye_temperature_K": 411, "minimum_lattice_thermal_conductivity_W_per_m_K": 1.1}, "ground_state": {"method": "r²SCAN", "program": "dft", "energy_above_hull_meV_per_atom": 0, "magnetic_order": "none"}, "run_times": {"this_property": ["r²SCAN relaxation in a fixed cell for the elastic constants, 5 runs (48 atoms, 36 k-points): from 25 s (4 steps) to 1.8 min (5 steps) on 16 vCPUs, summing to 5.7 min."]}}